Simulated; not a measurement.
{"formula": "Sr7Ge3N2", "space_group": "Cmmm", "property": "orbital make-up of the electronic states", "method": {"name": "r²SCAN, with Löwdin's projections of the states", "program": "our DFT code", "known_error": "In our tests on 61 crystals, our DFT code and VASP agreed within 0.05 eV on a centre and 1 point on a share nine times in ten, but another choice of orbitals often changes a share by 10 to 60% of itself, and typically moves a centre by 0.1 eV, or by 0.3 for an early metal's d and 0.7 for a metal's p."}, "notes": ["Our DFT code projects the states on free atoms' orbitals, made orthogonal by Löwdin's method, and our own script averages over energy, so counts and shares are approximate.", "A shell's centre is the mean energy of the middle 80% of its filled states, over all its element's atoms, and its marks are the means around their 10% and 90% points. Its count includes its share of the bonds, so a formally empty shell has one too.", "What a shell has below the lowest energy that is counted, as in the 2s bands of N, O and F, is left out, so its count can be short.", "Energies are from the Fermi level, and states are counted down to −12 eV, or −17 for Ge 4s. A shell may have gaps between its marks, so its centre is a mean and needn't be a level. Weight in a distant band can pull a mark far out, and the centre too.", "Densities of states are of both spins, and are converged to about 5%, except beside narrow peaks and in dips. Those at the Fermi level are averaged over about 0.1 eV, so beside a steep edge they take in its tail.", "The rest of the states lies in shells that aren't named, such as most elements' outer s, or in no orbital, as between the atoms. Most metals' empty p shells aren't projected on, so their neighbours' counts and shares take in part of that weight.", "The empty d shell of Sr is projected on for the shares, and not for the counts.", "The d shell of Sr is wide enough to take in part of the neighbours' states, so its weight at the Fermi level can be too high."], "values": {"filled_shells": {"Ge 4s": {"electrons_per_atom": 1.7, "centre_eV": -7.39, "lower_mark_eV": -8.8, "upper_mark_eV": -6.0}, "Ge 4p": {"electrons_per_atom": 3.8, "centre_eV": -1.19, "lower_mark_eV": -2.5, "upper_mark_eV": -0.4}, "N 2p": {"electrons_per_atom": 4.9, "centre_eV": -1.47, "lower_mark_eV": -2.3, "upper_mark_eV": -0.8}}, "states_at_the_fermi_level_per_eV_per_atom": 0.21, "mean_states_per_eV_per_atom_in_ranges_from_the_fermi_level": {"−1.5 to 0 eV": 0.86, "−0.3 to 0 eV": 0.28, "0 to 0.3 eV": 0.12, "0 to 1.5 eV": 0.24}, "shares_at_the_fermi_level_percent": {"Ge 4p": 56, "Sr 4d": 31, "N 2p": 5, "Ge 4s": 4, "the rest": 5}, "states_at_the_fermi_level_per_eV_per_atom_of_its_element": {"Sr 4d": 0.11, "Ge 4s": 0.033, "Ge 4p": 0.47, "N 2p": 0.062}}, "structure": {"cell": {"a": 5.048, "b": 25.044, "c": 5.153}, "sites": [["Sr", "2a", 0, 0, 0], ["Sr", "4i", 0, 0.202, 0], ["Sr", "4i", 0, 0.4028, 0], ["Sr", "4j", 0, 0.097, 0.5], ["Ge", "2c", 0.5, 0, 0.5], ["Ge", "4j", 0, 0.2849, 0.5], ["N", "4i", 0, 0.1055, 0]], "relaxed_in": "r²SCAN", "starting_structure": "a guess, made by putting other elements into a known structure and scaling its cell"}, "ground_state": {"method": "r²SCAN", "program": "our DFT code", "energy_above_hull_meV_per_atom": 55, "magnetic_order": "none"}, "notes_on_the_results": {"notes": ["Within 1.5 eV of the Fermi level the density of states, per eV and atom and averaged over about 0.1 eV, is highest (1.46) at −0.85 eV. It stays above half of that from −1.38 to −0.48 eV. Within 1.5 eV of the Fermi level it is lowest (0.072) at +0.65 eV."]}, "run_times": {"this_property": ["Our DFT code, r²SCAN single point with density of states, 2 runs (12 atoms, 7×7×7 k-mesh, 13×13×13 k-mesh for the density of states): 55 to 61 s each on 16 vCPUs (AMD EPYC).", "Of these, the runs added for the analysis of the shells (methods run: r²SCAN) used 16 vCPU-minutes.", "Of these, the runs added for the analysis of the Fermi level (methods run: r²SCAN) used 15 vCPU-minutes.", "A calculation may also rest on runs that weren't added for it."]}}